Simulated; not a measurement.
{"formula": "Mg3Rh2Ga", "space_group": "Fd-3m", "property": "plasma frequency and Fermi velocity", "method": {"name": "r²SCAN", "program": "The DFT code and BoltzTraP2 26.3.1", "known_error": "In our tests on 28 metals, its plasma frequencies missed the measured ones by 13% in the median and were mostly too high, most of all in the magnets Fe and FeSn, at 1.7 and 2.6 times the measured."}, "notes": ["BoltzTraP2 interpolated the bands from 328 irreducible k-points. The sums over the Fermi surface are at 300 K, without spin–orbit coupling. The plasma frequency is Drude's, unscreened. All electrons are taken to have one mean free path λ, which isn't calculated. Correlations that make electrons heavier are left out."], "values": {"plasma_frequency_eV": 2.97, "rms_fermi_velocity_1e5_m_per_s": 4.08, "resistivity_times_mean_free_path_1e-16_ohm_m2": 25.0}, "structure": {"origin_choice": 2, "cell": {"a": 11.702}, "sites": [["Mg", "48f", 0.4258, 0.125, 0.125], ["Rh", "32e", 0.2129, 0.2129, 0.2129], ["Ga", "16c", 0, 0, 0]], "relaxed_in": "r²SCAN", "starting_structure": "a guess, made by putting other elements into another crystal's structure, and relaxing or resizing it with learned potentials"}, "ground_state": {"method": "r²SCAN", "program": "dft", "energy_above_hull_meV_per_atom": 0, "magnetic_order": "none"}, "notes_on_the_results": {"notes": ["On their own k-mesh, these sums have 0.34 states per eV and atom at the Fermi level."]}, "run_times": {"this_property": ["r²SCAN single point with band energies, 9 runs (24 atoms, 5×5×5 k-mesh): from 7 s (bands at 16 k-points) to 44 s (bands at 328 k-points) on 16 vCPUs (AMD EPYC), summing to 4.1 min.", "BoltzTraP2, band interpolation and Boltzmann transport, 5 runs (24 atoms): from 4 s (9 bands, 145 irreducible k-points) to 9 s (9 bands, 328 irreducible k-points) on 4 vCPUs (AMD EPYC), summing to 30 s.", "Together these used 68 vCPU-minutes."]}}